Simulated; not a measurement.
{"formula": "Cs2GeB4S9", "space_group": "C2", "property": "orbital make-up of the electronic states", "method": {"name": "r²SCAN+rVV10, with Löwdin's projections of the states", "program": "our DFT code", "known_error": "In our tests on 61 crystals, our DFT code and VASP agreed within 0.05 eV on a centre and 1 point on a share nine times in ten, but another choice of orbitals often changes a share by 10 to 60% of itself, and typically moves a centre by 0.1 eV, or by 0.3 for an early metal's d and 0.7 for a metal's p."}, "notes": ["Our DFT code projects the states on free atoms' orbitals, made orthogonal by Löwdin's method, and our own script averages over energy, so counts and shares are approximate.", "A shell's centre is the mean energy of the middle 80% of its filled states, over all its element's atoms, and its marks are the means around their 10% and 90% points. Its count includes its share of the bonds, so a formally empty shell has one too.", "Energies are from the valence-band top, and states are counted down to −17 eV. A shell may have gaps between its marks, so its centre is a mean and needn't be a level. Weight in a distant band can pull a mark far out, and the centre too.", "The shares of the highest filled and the lowest empty state are means over any states that are degenerate with them. Those within 0.3 eV can differ, since a flatter band nearby can outweigh that state.", "The rest of the states lies in shells that aren't named, such as most elements' outer s, or in no orbital, as between the atoms. Most metals' empty p shells aren't projected on, so their neighbours' counts and shares take in part of that weight.", "The empty d shell of Cs isn't projected on, so the other atoms' shares take in part of that weight.", "These states are calculated without spin–orbit coupling, which would split Cs 5p.", "The remaining notes are on the crystal's structure and ground state.", "The gap in r²SCAN+rVV10 is typically 20 to 30% too narrow, by our tests."], "values": {"filled_shells": {"Cs 5p": {"electrons_per_atom": 6.0, "centre_eV": -7.83, "lower_mark_eV": -8.0, "upper_mark_eV": -7.4}, "Ge 4s": {"electrons_per_atom": 1.2, "centre_eV": -10.15, "lower_mark_eV": -14.9, "upper_mark_eV": -5.3}, "Ge 4p": {"electrons_per_atom": 2.2, "centre_eV": null, "lower_mark_eV": null, "upper_mark_eV": -2.3}, "B 2p": {"electrons_per_atom": 2.3, "centre_eV": null, "lower_mark_eV": null, "upper_mark_eV": -2.1}, "S 3p": {"electrons_per_atom": 4.4, "centre_eV": -2.72, "lower_mark_eV": -6.6, "upper_mark_eV": -0.6}}, "shares_within_0.3_eV_of_the_valence_band_top_percent": {"S 3p": 95, "B 2p": 1, "the rest": 3}, "shares_within_0.3_eV_of_the_conduction_band_bottom_percent": {"B 2p": 37, "S 3p": 29, "Ge 4s": 11, "Ge 4p": 5, "the rest": 18}, "shares_of_the_highest_filled_state_percent": {"S 3p": 97, "B 2p": 1, "the rest": 2}, "shares_of_the_lowest_empty_state_percent": {"S 3p": 30, "B 2p": 28, "Ge 4s": 18, "Ge 4p": 5, "the rest": 20}}, "structure": {"cell": {"a": 10.941, "b": 12.805, "c": 7.586, "beta": 131.87}, "sites": [["Cs", "2a", 0, 0, 0], ["Cs", "2b", 0, 0.2378, 0.5], ["Ge", "2a", 0, 0.5094, 0], ["B", "4c", 0.0948, 0.713, 0.8224], ["B", "4c", 0.1712, 0.8547, 0.5999], ["S", "2b", 0, 0.9459, 0.5], ["S", "4c", 0.1169, 0.7493, 0.3681], ["S", "4c", 0.153, 0.4286, 0.348], ["S", "4c", 0.1795, 0.5958, 0.0057], ["S", "4c", 0.2339, 0.2796, 0.1137]], "relaxed_in": "r²SCAN+rVV10", "starting_structure": "a guess, made by putting other elements into another crystal's structure, and relaxing or resizing it with learned potentials"}, "ground_state": {"method": "r²SCAN+rVV10", "program": "our DFT code", "energy_above_hull_meV_per_atom": 0, "magnetic_order": "none"}, "notes_on_the_results": {"notes": ["Part of Ge 4p lies far down, among the s bands, which pull its lower mark down to −13.5 eV, and can pull its centre too, which comes out at −6.19 eV, so neither is given as a value.", "Part of B 2p lies far down, among the s bands, which pull its lower mark down to −13.2 eV, and can pull its centre too, which comes out at −6.37 eV, so neither is given as a value.", "The highest energy at which Cs 5p holds most of the states is −7.60 eV, with no empty range between that and the next filled states."]}, "run_times": {"this_property": ["Our DFT code, r²SCAN+rVV10 single point with density of states (16 atoms, 4×4×4 k-mesh, 9×9×9 k-mesh for the density of states): 58 s on 16 vCPUs (AMD EPYC)."]}}